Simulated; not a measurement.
{"material": "Cmcm ScGe₂(010) on Pnma MoO₃(100)", "family": "metals on semiconductors and insulators", "design": {"substrate": "MoO3", "film": "ScGe2", "fit": 1}, "method": "One abrupt interface between two stoichiometric slabs in vacuum, at 0 K, with the film strained to the substrate. Indices are on the axes of each space group's standard setting. Each crystal was relaxed beforehand in r²SCAN+rVV10 in VASP. The learned potential PET-MAD ranked its faces and endings, and with D3 chose the arrangement, and but for magnetic metals and some other magnets set the film's thinning and inner displacements and each slab's far face, which DFT holds as they are. r²SCAN+rVV10 in our DFT code (PAW, 480 eV, dipole correction) relaxed up to 6 Å on each side of the interface, and the same atoms of each slab alone, for up to three pairs of endings. The values are those of the pair with the highest work of separation less the cost of its two cuts, which is the potential's less what the bare slabs gain in DFT. Band edges are those of the unstrained bulk crystals in HSE06, plus any spin–orbit shift from r²SCAN in VASP, lined up by the atoms' potentials in each slab's middle, and followed to the interface along any field there.", "check_against_measurements": {"summary": "The barriers were compared with published measurements on 249 pairs, whatever face was measured and with a pair's two barriers related by its measured gap, and were 0.45 eV off for electrons and 0.53 for holes (root mean square), with the largest misses on wide gaps. Their differences between two substrates under one metal beat predicting none, though for electrons only narrowly without the gaps of over 5 eV, but those between two metals on one substrate didn't: they were 0.44 eV off against 0.38, though 70% of those measured at 0.2 eV or more had the right sign. The works were compared with those of 62 pairs, mostly from liquid drops on ceramics or glass and then raised by 28% (the median by which the solid metals' calculated surface energies exceed their liquids' measured surface tensions), and were 0.76 J/m² too high on average, most of all on nitrides, SiC and diamond, and their differences were worse than predicting none (1.04 against 0.54 J/m²). The dipole is unchecked. Where two metals' barriers were calculated to differ by 0.65 eV or more, the measured difference was typically a third of that, so a ranking of metals is the calculation's, and may not hold in real contacts. The 25 electron barriers that were calculated at 0.6 eV or less, with 1.5 eV or more for holes, were 0.5 eV too low on average. About a fifth of the library was added after this comparison: most of its magnets, ordered alloys and semimetals, every crystal of over 24 atoms, and those with Pr, Nd or a noble gas. Eleven electron barriers with those metals, seven of them Cr's, were then 0.77 eV off, or 0.43 without Cr on BN, which was 2.2 eV too low. Three more were stopped unfinished.", "properties": {"electron barrier": {"bar": "missed, with an error in a change of substrate of 0.63 eV, against a bar of 0.40 and 1.31 for predicting no change", "least_change_taken_as_resolved": "0.65 eV"}, "hole barrier": {"bar": "missed, with an error in a change of substrate of 0.80 eV, against a bar of 0.40 and 1.71 for predicting no change", "least_change_taken_as_resolved": "0.8 eV"}}, "failed": {"a barrier's change between two metals on one substrate": "an error of 0.44 eV, against a bar of 0.40 and 0.38 for predicting no change", "work of separation": "an error in a change of 1.04 J/m², against a bar of 0.45 and 0.54 for predicting no change"}}, "known_limit": "Against measurements of liquid metals on crystals with a gap, this method's works of separation did worse than predicting no change. They are those of ideal, clean faces, and can be many times the measured ones, above all on diamond, SiC and nitrides.", "warnings": ["Nothing tests how far the two crystals would react in time, or whether this interface could be grown. Other faces, endings or oxygen contents can give very different values."], "caution": "Some of these results are doubtful; see the notes after them.", "substrate": {"formula": "MoO3", "space_group": "Pnma", "lattice_lengths_A": [13.616, 3.687, 3.901], "face": "(100)", "cells_in_the_ending": 1, "outer_planes_before_relaxing": "O, MoO at 1.8 Å, O at 2.2 Å", "on_the_relaxed_bare_face": "each element's outermost atom lies at a depth of 0.0 Å for O and 1.7 Å for Mo", "hse06_gap_eV": 3.2, "r2scan_rvv10_gap_without_spin_orbit_coupling_eV": 2.25, "spin_orbit_coupling_included": true, "bare_ionisation_energy_eV": 9.56, "bare_electron_affinity_eV": 6.36}, "film": {"formula": "ScGe2", "space_group": "Cmcm", "lattice_lengths_A": [3.868, 14.955, 3.777], "face": "(010)", "cells_in_the_ending": 1, "outer_planes_before_relaxing": "Sc, Ge at 0.7 Å, Ge at 2.4 Å", "on_the_relaxed_bare_face": "each element's outermost atom lies at a depth of 0.0 Å for Sc and 0.2 Å for Ge", "note": "The lattice lengths are the unstrained crystal's, and the bare levels the strained film's.", "bare_work_function_eV": 2.87}, "fit": "1 cell of ScGe₂(010) on 1 of MoO₃(100), with [001] along [010], in 14.4 Å² and 36 atoms; the film is strained by +0.9% and −2.4% in the plane and +0.7% along its normal", "values": {"electron_barrier_eV": 0.29, "hole_barrier_eV": 2.91, "work_of_separation_J_per_m2": 2.31, "shortest_distance_across_A": 1.97, "interface_dipole_eV": -3.78}, "standard_errors": {"electron_barrier_eV": 0.2, "hole_barrier_eV": 0.2, "interface_dipole_eV": 0.2}, "definitions": {"electron_barrier_eV": "The substrate's conduction edge less the Fermi level.", "hole_barrier_eV": "The Fermi level less the substrate's valence edge.", "work_of_separation_J_per_m2": "The energy to part the interface into two relaxed slabs, with the film still strained.", "shortest_distance_across_A": "The shortest distance between an atom of the substrate and one of the film.", "interface_dipole_eV": "How far joining raises the film's levels against the substrate's, from where a common vacuum level puts them.", "standard_errors": "Rough allowances for tied endings, a field in a slab, charge in r²SCAN's bands or a semimetal's gap on the k-mesh. They aren't statistical, and leave out the method's own error."}, "search": ["the learned potential PET-MAD, with D3's dispersion, relaxed 32 placings of 2 pairs of endings, and has a work of separation of 2.41 J/m² for this one", "MoO₃ ends, before relaxing and in one cell of its face, in O, MoO at 1.8 Å, O at 2.2 Å", "ScGe₂ ends, before relaxing and in one cell of its face, in Sc, Ge at 0.7 Å, Ge at 2.4 Å"], "other_endings": [], "bonding": "shortest distance across 1.97 Å (Sc–O, the film's atom first); contacts within 1.17 times their covalent radii and 0.7 Å of both atoms' shortest: Sc–O 7.0 per nm² at 1.97 Å", "structure": {"cell_A": [[3.687, 0.0, 0.0], [0.0, 3.901, 0.0], [0.0, 0.0, 48.0]], "symbols": "O Mo O O O O Mo O O Mo O O O O Mo O O Mo O O O O Mo O Ge Ge Sc Ge Ge Sc Ge Ge Sc Ge Ge Sc", "substrate_atoms": 24, "positions_from_the_learned_potential_A": [[0.92, 0.11, 6.71], [0.92, 0.28, 8.36], [0.92, 2.02, 8.58], [2.76, 3.89, 8.9], [0.92, 0.0, 10.74], [2.76, 1.88, 11.04], [2.76, 3.61, 11.27], [2.77, 3.77, 12.93], [0.92, 1.82, 13.53], [0.92, 1.65, 15.2], [0.92, 3.82, 15.42], [2.77, 1.95, 15.73], [0.92, 1.95, 17.55], [2.77, 0.08, 17.85], [2.77, 2.25, 18.08], [2.77, 2.08, 19.74], [0.92, 0.13, 20.34], [0.92, 0.29, 21.99], [0.92, 2.03, 22.24], [2.76, 0.01, 22.61], [0.92, 0.02, 24.39], [2.77, 1.88, 24.7], [2.77, 3.61, 24.79], [2.76, 3.84, 26.57], [2.76, 1.96, 41.29], [0.92, 0.01, 41.28], [0.92, 1.95, 38.99], [2.76, 0.0, 38.39], [0.92, 0.0, 36.66], [2.76, 1.96, 35.97], [2.76, 0.0, 33.78], [0.92, 1.96, 33.73], [0.91, 0.0, 31.56], [2.76, 1.95, 30.86], [0.91, 1.96, 29.13], [2.76, 0.01, 28.53]], "relaxed_positions_A": [[0.92, 0.11, 6.71], [0.92, 0.28, 8.36], [0.92, 2.02, 8.58], [2.76, 3.89, 8.9], [0.92, 0.0, 10.74], [2.76, 1.88, 11.04], [2.76, 3.61, 11.27], [2.77, 3.77, 12.93], [0.92, 1.82, 13.53], [0.92, 1.65, 15.2], [0.92, 3.82, 15.42], [2.77, 1.95, 15.73], [0.92, 1.95, 17.55], [2.77, 0.08, 17.85], [2.77, 2.25, 18.08], [2.77, 2.08, 19.74], [0.92, 0.13, 20.34], [0.92, 0.29, 22.0], [0.92, 2.04, 22.2], [2.77, 0.05, 22.6], [0.92, -0.01, 24.32], [2.76, 1.94, 24.77], [2.76, 3.75, 24.83], [2.76, 3.88, 26.61], [2.76, 2.0, 41.38], [0.92, 0.06, 41.36], [0.92, 2.0, 39.07], [2.76, 0.05, 38.47], [0.92, 0.05, 36.74], [2.76, 2.0, 36.05], [2.76, 0.05, 33.86], [0.92, 2.0, 33.81], [0.92, 0.05, 31.62], [2.76, 2.01, 30.94], [0.92, 2.01, 29.2], [2.76, 0.06, 28.58]], "largest_force_eV_per_A": 0.076}, "notes_on_the_results": {"warnings": ["The Fermi level has reached r²SCAN's own conduction band, whose carriers hold it back, so the barriers are less sure. The edges are read just behind the relaxed atoms."]}, "run_times": ["structure search with the learned potential PET-MAD and D3 (36 atoms): 89 s on 16 vCPUs (Intel Xeon).", "r²SCAN+rVV10 potentials and edges of a bulk crystal in our DFT code (16 atoms): 6 s on 16 vCPUs (AMD EPYC).", "HSE06 band edges of a bulk crystal in our DFT code (16 atoms): 13 s on 16 vCPUs (Intel Xeon).", "r²SCAN+rVV10 relaxation of a slab in our DFT code, 3 runs (12 to 36 atoms): 21 to 107 s each on 16 vCPUs (AMD EPYC).", "r²SCAN+rVV10 single point of a slab in our DFT code, 3 runs (12 to 36 atoms): 10 to 99 s each on 16 vCPUs (AMD EPYC, Intel Xeon)."]}